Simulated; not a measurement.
{"material": "R-3m Sr₂NBr(10-14) on Pm-3m ScF₃(110)", "family": "junctions of semiconductors and insulators", "design": {"substrate": "ScF3", "film": "Sr2NBr", "fit": 1}, "method": "One abrupt interface between two stoichiometric slabs in vacuum, at 0 K, with the film strained to the substrate. Indices are on the axes of each space group's standard setting. Each crystal was relaxed beforehand in r²SCAN+rVV10 in VASP. The learned potential PET-MAD ranked its faces and endings, and with D3 chose the arrangement, and but for magnetic metals and some other magnets set the film's thinning and inner displacements and each slab's far face, which DFT holds as they are. r²SCAN+rVV10 in our DFT code (PAW, 480 eV, dipole correction) relaxed up to 6 Å on each side of the interface, and the same atoms of each slab alone, for up to three pairs of endings. The values are those of the pair with the highest work of separation less the cost of its two cuts, which is the potential's less what the bare slabs gain in DFT. Band edges are those of the unstrained bulk crystals in HSE06, plus any spin–orbit shift from r²SCAN in VASP, lined up by the atoms' potentials in each slab's middle, and followed to the interface along any field there.", "check_against_measurements": {"summary": "The valence offsets were compared with published measurements on 103 pairs, whatever face was measured, and the conduction offsets on 40, many of them derived from measured gaps. They were 0.91 and 0.93 eV off (root mean square). Half of the valence offsets were within 0.38 eV, but 19 missed by over 1 eV, and the worst by 3.9 eV. Sorted afterwards, those with a face that is said to be made neutral by a partly filled plane, or with a warning of a field, did no better than predicting no change, and those with a gap of over 6 eV were about 1.2 eV off. The work and the dipole are unchecked. About a fifth of the library was added after this comparison: most of its magnets, ordered alloys and semimetals, every crystal of over 24 atoms, and those with Pr, Nd or a noble gas.", "properties": {"valence offset": {"bar": "missed, with a mean error in a change of 0.92 eV, against a bar of 0.35 and 1.76 for predicting no change", "least_change_taken_as_resolved": "0.95 eV"}, "conduction offset": {"bar": "missed, with a mean error in a change of 0.70 eV, against a bar of 0.35 and 1.42 for predicting no change", "least_change_taken_as_resolved": "0.95 eV"}}}, "known_limit": "Our DFT code often warns that a k-mesh, which is shifted off Γ, lacks the crystal's symmetry. For 107 bulk crystals with that warning, the HSE06 gaps were within 0.1 eV of VASP's. Its effect on the slabs is untested.", "warnings": ["Nothing tests how far the two crystals would react in time, or whether this interface could be grown. Other faces, endings or oxygen contents can give very different values."], "caution": "Some of these results are doubtful; see the notes after them.", "substrate": {"formula": "ScF3", "space_group": "Pm-3m", "lattice_lengths_A": [4.032, 4.032, 4.032], "face": "(110)", "cells_in_the_ending": 1, "outer_planes_before_relaxing": "F, ScF at 1.4 Å, F₂ at 2.9 Å (the cut goes through a plane of F₂, and leaves it partly filled, with F)", "on_the_relaxed_bare_face": "each element's outermost atom lies at a depth of 0.0 Å for F and 1.8 Å for Sc", "hse06_gap_eV": 8.79, "r2scan_rvv10_gap_without_spin_orbit_coupling_eV": 6.98, "spin_orbit_coupling_included": false, "bare_ionisation_energy_eV": 12.96, "bare_electron_affinity_eV": 4.16}, "film": {"formula": "Sr2NBr", "space_group": "R-3m", "lattice_lengths_A": [3.923, 3.923, 21.849], "face": "(10-14)", "cells_in_the_ending": 1, "outer_planes_before_relaxing": "SrNBr, Sr at 0.5 Å, SrNBr at 3.1 Å", "on_the_relaxed_bare_face": "each element's outermost atom lies at a depth of 0.0 Å for Br, 0.1 Å for Sr and 0.5 Å for N", "note": "The lattice lengths are the unstrained crystal's, and the bare levels the strained film's.", "hse06_gap_eV": 2.88, "r2scan_rvv10_gap_without_spin_orbit_coupling_eV": 2.2, "spin_orbit_coupling_included": true, "bare_ionisation_energy_eV": 3.86, "bare_electron_affinity_eV": 0.98}, "fit": "2 cells of Sr₂NBr(10-14) on 3 of ScF₃(110), with [1-210] along [001], in 69.0 Å² and 140 atoms; the film is strained by +2.8% and −0.3% in the plane and −0.3% along its normal", "values": {"valence_offset_eV": 5.78, "conduction_offset_eV": -0.14, "work_of_separation_J_per_m2": 0.89, "shortest_distance_across_A": 2.02, "interface_dipole_eV": -3.32, "alignment": "between types I and II, as the two conduction edges are nearly level"}, "standard_errors": {}, "definitions": {"valence_offset_eV": "The film's valence edge less the substrate's.", "conduction_offset_eV": "The film's conduction edge less the substrate's.", "work_of_separation_J_per_m2": "The energy to part the interface into two relaxed slabs, with the film still strained.", "shortest_distance_across_A": "The shortest distance between an atom of the substrate and one of the film.", "interface_dipole_eV": "How far joining raises the film's levels against the substrate's, from where a common vacuum level puts them."}, "search": ["the learned potential PET-MAD, with D3's dispersion, relaxed 32 placings, and has a work of separation of 0.96 J/m² for this one", "ScF₃ ends, before relaxing and in one cell of its face, in F, ScF at 1.4 Å, F₂ at 2.9 Å (the cut goes through a plane of F₂, and leaves it partly filled, with F)", "Sr₂NBr ends, before relaxing and in one cell of its face, in SrNBr, Sr at 0.5 Å, SrNBr at 3.1 Å"], "other_endings": [], "bonding": "shortest distance across 2.02 Å (N–Sc, the film's atom first); contacts within 1.17 times their covalent radii and 0.7 Å of both atoms' shortest: N–Sc 1.5 per nm² at 2.02 Å, Sr–F 11.6 per nm² at 2.49–2.84 Å, Br–Sc 2.9 per nm² at 2.83–2.92 Å", "structure": {"cell_A": [[4.032, 0.0, 0.0], [0.0, 17.104, 0.0], [0.0, 0.0, 51.84]], "symbols": "F Sc F F F Sc F F F Sc F F F Sc F F F Sc F F F Sc F F F Sc F F F Sc F F F Sc F F F Sc F F F Sc F F F Sc F F F Sc F F F Sc F F F Sc F F F Sc F F F Sc F F F Sc F F F Sc F F F Sc F F F Sc F F Sr N Br Sr Sr N Br Sr Sr N Br Sr Sr N Br Sr Sr N Br Sr Sr N Br Sr Sr N Br Sr Sr N Br Sr Sr N Br Sr Sr N Br Sr Sr N Br Sr Sr N Br Sr Sr N Br Sr Sr N Br Sr", "substrate_atoms": 84, "positions_from_the_learned_potential_A": [[4.03, 0.72, 6.58], [0.01, 0.01, 8.27], [2.02, 16.87, 8.3], [4.03, 4.08, 9.5], [0.0, 1.38, 9.67], [0.0, 2.85, 11.06], [2.02, 2.85, 11.08], [0.0, 1.43, 12.47], [0.0, 4.28, 12.47], [0.0, 0.0, 13.9], [2.02, 0.0, 13.9], [0.0, 4.28, 15.33], [0.0, 1.43, 15.33], [0.0, 2.85, 16.75], [2.02, 2.85, 16.75], [0.0, 1.43, 18.18], [0.0, 4.28, 18.18], [0.0, 0.0, 19.6], [2.02, 0.0, 19.6], [0.0, 4.28, 21.03], [0.0, 1.43, 21.03], [0.01, 2.77, 22.4], [2.03, 2.93, 22.48], [0.03, 1.22, 23.65], [4.03, 3.94, 24.08], [0.09, 0.11, 25.43], [2.11, 17.09, 25.34], [0.1, 2.02, 26.19], [4.03, 6.42, 6.58], [0.01, 5.71, 8.27], [2.02, 5.47, 8.3], [4.03, 9.79, 9.5], [0.0, 7.08, 9.67], [0.0, 8.56, 11.06], [2.02, 8.55, 11.08], [0.0, 7.13, 12.47], [0.0, 9.98, 12.47], [0.0, 5.7, 13.9], [2.02, 5.7, 13.9], [0.0, 9.98, 15.33], [0.0, 7.13, 15.33], [0.0, 8.55, 16.75], [2.02, 8.55, 16.75], [0.0, 7.13, 18.18], [0.0, 9.98, 18.18], [0.0, 5.7, 19.6], [2.02, 5.7, 19.6], [0.0, 9.98, 21.03], [0.0, 7.13, 21.03], [3.92, 8.57, 22.4], [1.9, 8.56, 22.55], [3.92, 6.83, 23.54], [3.73, 9.92, 23.98], [4.01, 5.61, 25.03], [1.99, 5.57, 25.37], [4.02, 7.22, 26.11], [4.03, 12.12, 6.58], [0.01, 11.42, 8.27], [2.02, 11.17, 8.3], [4.03, 15.49, 9.5], [0.0, 12.79, 9.67], [0.0, 14.26, 11.06], [2.02, 14.25, 11.08], [0.0, 12.83, 12.47], [0.0, 15.68, 12.47], [0.0, 11.4, 13.9], [2.02, 11.4, 13.9], [0.0, 15.68, 15.33], [0.0, 12.83, 15.33], [0.0, 14.25, 16.75], [2.02, 14.25, 16.75], [0.0, 12.83, 18.18], [0.0, 15.68, 18.18], [0.0, 11.4, 19.6], [2.02, 11.4, 19.6], [0.0, 15.68, 21.03], [0.0, 12.83, 21.03], [0.11, 14.29, 22.46], [2.13, 14.33, 22.52], [0.37, 12.56, 23.63], [0.14, 15.45, 24.19], [3.69, 11.57, 25.15], [1.69, 10.97, 25.68], [2.71, 13.27, 25.41], [2.02, 3.84, 45.24], [0.01, 2.31, 44.84], [0.01, 6.52, 45.26], [2.02, 0.52, 44.79], [0.0, 2.11, 42.38], [2.03, 0.36, 42.19], [2.03, 4.69, 42.19], [0.02, 7.21, 41.97], [2.03, 0.3, 39.58], [0.02, 7.14, 39.32], [0.02, 2.86, 39.32], [2.03, 5.42, 39.06], [0.01, 7.06, 36.7], [2.03, 5.35, 36.45], [2.03, 1.08, 36.45], [0.02, 3.63, 36.19], [2.03, 5.28, 33.83], [0.02, 3.56, 33.57], [0.02, 7.84, 33.57], [2.03, 1.85, 33.31], [0.02, 3.45, 30.78], [2.05, 1.75, 30.35], [2.02, 6.05, 30.7], [0.06, 17.08, 30.06], [2.1, 1.78, 27.63], [4.0, 8.86, 28.29], [4.01, 4.55, 27.78], [2.0, 7.27, 27.6], [2.02, 12.39, 45.24], [0.01, 10.86, 44.84], [0.01, 15.07, 45.26], [2.02, 9.07, 44.79], [0.0, 10.66, 42.38], [2.03, 8.91, 42.19], [2.03, 13.24, 42.19], [0.02, 15.77, 41.97], [2.03, 8.85, 39.58], [0.02, 15.69, 39.32], [0.02, 11.42, 39.32], [2.03, 13.98, 39.06], [0.01, 15.62, 36.7], [2.03, 13.9, 36.45], [2.03, 9.63, 36.45], [0.02, 12.19, 36.19], [2.03, 13.83, 33.83], [0.02, 12.11, 33.57], [0.02, 16.39, 33.57], [2.03, 10.4, 33.31], [0.01, 12.09, 31.02], [2.01, 10.46, 30.89], [2.06, 14.66, 30.58], [4.02, 8.69, 30.62], [1.99, 10.39, 28.31], [0.08, 16.63, 27.39], [0.08, 12.75, 27.89], [2.12, 15.08, 27.06]], "relaxed_positions_A": [[4.03, 0.72, 6.58], [0.01, 0.01, 8.27], [2.02, 16.87, 8.3], [4.03, 4.08, 9.5], [0.0, 1.38, 9.67], [0.0, 2.85, 11.06], [2.02, 2.85, 11.08], [0.0, 1.43, 12.47], [0.0, 4.28, 12.47], [0.0, 0.0, 13.9], [2.02, 0.0, 13.9], [0.0, 4.28, 15.33], [0.0, 1.43, 15.33], [0.0, 2.85, 16.75], [2.02, 2.85, 16.75], [0.0, 1.43, 18.18], [0.0, 4.28, 18.18], [0.0, 0.0, 19.6], [2.02, 0.0, 19.6], [0.0, 4.28, 21.03], [0.0, 1.43, 21.03], [0.01, 2.77, 22.43], [2.03, 2.92, 22.45], [0.03, 1.24, 23.65], [4.03, 3.98, 24.04], [0.1, 0.11, 25.45], [2.12, 17.04, 25.33], [0.11, 2.03, 26.18], [4.03, 6.42, 6.58], [0.01, 5.71, 8.27], [2.02, 5.47, 8.3], [4.03, 9.79, 9.5], [0.0, 7.08, 9.67], [0.0, 8.56, 11.06], [2.02, 8.55, 11.08], [0.0, 7.13, 12.47], [0.0, 9.98, 12.47], [0.0, 5.7, 13.9], [2.02, 5.7, 13.9], [0.0, 9.98, 15.33], [0.0, 7.13, 15.33], [0.0, 8.55, 16.75], [2.02, 8.55, 16.75], [0.0, 7.13, 18.18], [0.0, 9.98, 18.18], [0.0, 5.7, 19.6], [2.02, 5.7, 19.6], [0.0, 9.98, 21.03], [0.0, 7.13, 21.03], [3.92, 8.57, 22.44], [1.91, 8.56, 22.53], [3.92, 6.83, 23.52], [3.74, 9.94, 23.97], [4.0, 5.63, 25.07], [1.98, 5.62, 25.32], [4.02, 7.29, 26.03], [4.03, 12.12, 6.58], [0.01, 11.42, 8.27], [2.02, 11.17, 8.3], [4.03, 15.49, 9.5], [0.0, 12.79, 9.67], [0.0, 14.26, 11.06], [2.02, 14.25, 11.08], [0.0, 12.83, 12.47], [0.0, 15.68, 12.47], [0.0, 11.4, 13.9], [2.02, 11.4, 13.9], [0.0, 15.68, 15.33], [0.0, 12.83, 15.33], [0.0, 14.25, 16.75], [2.02, 14.25, 16.75], [0.0, 12.83, 18.18], [0.0, 15.68, 18.18], [0.0, 11.4, 19.6], [2.02, 11.4, 19.6], [0.0, 15.68, 21.03], [0.0, 12.83, 21.03], [0.1, 14.28, 22.5], [2.12, 14.33, 22.47], [0.36, 12.56, 23.6], [0.15, 15.47, 24.16], [3.66, 11.61, 25.16], [1.69, 11.03, 25.62], [2.7, 13.34, 25.34], [2.02, 3.86, 45.19], [0.01, 2.33, 44.8], [0.01, 6.54, 45.22], [2.02, 0.54, 44.75], [0.0, 2.13, 42.34], [2.02, 0.38, 42.15], [2.02, 4.71, 42.15], [0.02, 7.24, 41.92], [2.03, 0.32, 39.54], [0.02, 7.16, 39.28], [0.01, 2.89, 39.28], [2.03, 5.45, 39.02], [0.01, 7.09, 36.66], [2.03, 5.37, 36.4], [2.03, 1.1, 36.4], [0.02, 3.66, 36.14], [2.03, 5.3, 33.78], [0.02, 3.58, 33.53], [0.01, 7.86, 33.53], [2.03, 1.87, 33.27], [0.02, 3.5, 30.77], [2.06, 1.78, 30.29], [2.02, 6.07, 30.63], [0.06, 17.12, 30.09], [2.1, 1.79, 27.66], [3.99, 8.92, 28.24], [4.0, 4.61, 27.7], [2.0, 7.36, 27.56], [2.02, 12.41, 45.19], [0.01, 10.89, 44.8], [0.01, 15.09, 45.22], [2.02, 9.1, 44.75], [0.0, 10.69, 42.34], [2.02, 8.94, 42.15], [2.02, 13.26, 42.15], [0.02, 15.79, 41.92], [2.03, 8.88, 39.54], [0.02, 15.72, 39.28], [0.01, 11.44, 39.28], [2.03, 14.0, 39.02], [0.01, 15.64, 36.66], [2.03, 13.93, 36.4], [2.03, 9.65, 36.4], [0.02, 12.21, 36.14], [2.03, 13.85, 33.78], [0.02, 12.14, 33.53], [0.01, 16.41, 33.53], [2.03, 10.42, 33.27], [0.01, 12.12, 30.99], [2.01, 10.49, 30.83], [2.06, 14.67, 30.49], [4.02, 8.71, 30.58], [1.98, 10.44, 28.29], [0.09, 16.66, 27.4], [0.08, 12.76, 27.81], [2.13, 15.09, 27.11]], "largest_force_eV_per_A": 0.079}, "notes_on_the_results": {"warnings": ["ScF₃'s bare levels, and so the dipole, are those of its partly filled plane, and may be far from a real surface's. So may the line-up, where the crystals hardly bond.", "The joined cell has rearranged, moving an atom of F in ScF₃ by 2.0 Å, and another search could end elsewhere.", "Alone, the slab of ScF₃ has rearranged, moving an atom of F by 1.5 Å. Its bare levels are that slab's, and the work is measured against it."]}, "run_times": ["structure search with the learned potential PET-MAD and D3 (140 atoms): 334 s on 16 vCPUs (AMD EPYC).", "r²SCAN+rVV10 potentials and edges of a bulk crystal in our DFT code, 2 runs (4 atoms): 6 s each on 16 vCPUs (AMD EPYC, Intel Xeon).", "HSE06 band edges of a bulk crystal in our DFT code, 2 runs (4 atoms): 5 to 7 s each on 16 vCPUs (AMD EPYC).", "r²SCAN+rVV10 relaxation of a slab in our DFT code, 3 runs (56 to 140 atoms): 64 to 726 s each on 16 vCPUs (Intel Xeon).", "r²SCAN+rVV10 single point of a slab in our DFT code, 3 runs (56 to 140 atoms): 96 to 221 s each on 16 vCPUs (Intel Xeon)."]}